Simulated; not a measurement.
{"formula": "MnRhAs6", "space_group": "C2/m", "property": "plasma frequency and Fermi velocity", "method": {"name": "r²SCAN", "program": "The DFT code and BoltzTraP2 26.3.1", "known_error": "In our tests on 28 metals, its plasma frequencies missed the measured ones by 13% in the median and were mostly too high, most of all in the magnets Fe and FeSn, at 1.7 and 2.6 times the measured."}, "notes": ["BoltzTraP2 interpolated the bands from 973 irreducible k-points. The sums over the Fermi surface are at 300 K, without spin–orbit coupling. The plasma frequency is Drude's, unscreened. All electrons are taken to have one mean free path λ, which isn't calculated. Correlations that make electrons heavier are left out.", "These are the figures of the magnetic order that is given, and can change much with that order.", "The remaining notes are on the crystal's structure and ground state.", "r²SCAN can give a metal moments that are too large, or that the real one lacks, and can choose the wrong order."], "structure": {"cell": {"a": 12.112, "b": 8.53, "c": 8.537, "beta": 135.14}, "sites": [["Mn", "4e", 0.25, 0.25, 0], ["Rh", "4f", 0.25, 0.25, 0.5], ["As", "4i", 0.1441, 0, 0.2976], ["As", "4i", 0.1459, 0, 0.9978], ["As", "8j", 0.0013, 0.3488, 0.3559], ["As", "8j", 0.1512, 0.3547, 0.1517]], "relaxed_in": "r²SCAN", "starting_structure": "a guess, made by putting other elements into another crystal's structure, and relaxing or resizing it with learned potentials"}, "values": {"plasma_frequency_eV": 2.27, "rms_fermi_velocity_1e5_m_per_s": 3.68, "resistivity_times_mean_free_path_1e-16_ohm_m2": 38.0, "lowest_plasma_frequency_eV": 2.2, "highest_plasma_frequency_eV": 2.34, "resistivity_times_mean_free_path_along_best_axis_1e-16_ohm_m2": 36.2, "resistivity_times_mean_free_path_along_worst_axis_1e-16_ohm_m2": 41.1}, "ground_state": {"method": "r²SCAN", "program": "dft", "energy_above_hull_meV_per_atom": 42, "magnetic_order": "antiferromagnetic"}, "notes_on_the_results": {"notes": ["The plasma frequency is 2.34 eV along b, 2.28 normal to the bc plane and 2.20 along c, with a root mean square of 2.27. On their own k-mesh, these sums have 0.28 states per eV and atom at the Fermi level.", "The resistivity times λ is 36.2 × 10⁻¹⁶ Ω m² along b, 37.0 at 20° from the normal to the bc plane and 41.1 at 20° from c, with a harmonic mean of 38.0."]}, "run_times": {"this_property": ["r²SCAN single point with band energies, 6 runs (16 atoms, 256 k-points, spin-polarised): from 70 s (bands at 132 k-points) to 5.5 min (bands at 487 k-points) on 16 vCPUs, summing to 15 min.", "BoltzTraP2, band interpolation and Boltzmann transport, 3 runs (16 atoms, 8 bands): from 3 s (132 irreducible k-points) to 6 s (973 irreducible k-points) on 4 vCPUs (AMD EPYC), summing to 12 s.", "Together these used 3.9 vCPU-hours."]}}